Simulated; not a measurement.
{"series": "Nb at the grain boundaries of Cu (fcc)", "what_changes": "the boundary", "about": "These values are gathered from the members' own records, and the series may have further members that aren't given here. A pair of members is compared in the methods that have both. The methods disagree on it if two put it in opposite orders, each by more than any stated margin, and it's otherwise too close to tell if one is within that margin. Signs are counted likewise. A percentage is null where the mean size is within the margin. Agreement between methods doesn't show that they're right.", "quantities": [{"quantity": "segregation energy, in eV: the guest's lowest form at the boundary less its lowest in the bulk, so negative where it's bound", "methods_and_checks": ["r²SCAN relaxations, from a learned potential's search, with the other methods as single points on those structures, scaled to their own lattices. They're at 0 K, with one guest in a small periodic cell. In our tests on 14 cases in metals, twice the area moved the lowest segregation energy by 0.04 eV on average (6% of the mean size, and at most 0.20 eV), and the change in the work of separation by 0.05 eV on average (5% of the mean size, and at most 0.39 eV). Harder searches on other potentials found a form over 0.05 eV lower, in the bulk or at the boundary, in none of 40 random cases, and on the faces in 1 of 40. This sort missed its lab check, of segregation energies in metals. Differences between guests' enthalpies in one metal were off by 0.43 eV, or 139% of their measured size. The median of three of our higher-energy boundaries stood for a polycrystal. Ours is the lowest site's energy at 0 K, while a measurement is made hot, and averages over many sites."], "members": [{"member": "Σ3 (111)[1-10] symmetric tilt boundary", "r²SCAN": -0.02, "PBEsol": -0.01, "RPBE": -0.03}, {"member": "Σ11 (113)[1-10] symmetric tilt boundary", "r²SCAN": -0.31, "PBEsol": -0.31, "RPBE": -0.23}, {"member": "Σ3 (112)[1-10] symmetric tilt boundary", "r²SCAN": -0.37, "PBEsol": -0.33, "RPBE": -0.26}, {"member": "Σ5 (310)[001] symmetric tilt boundary", "r²SCAN": -1.22, "PBEsol": -1.2, "RPBE": -0.93}, {"member": "Σ5 (210)[001] symmetric tilt boundary", "r²SCAN": -0.67, "PBEsol": -0.65, "RPBE": -0.46}], "agreement": {"margin": 0.05, "all methods": {"on_each_member's_sign": {"agree": 4, "disagree": 0, "too_close_to_tell": 1}, "on_each_pair's_order": {"agree": 9, "disagree": 0, "too_close_to_tell": 1}}, "PBEsol against r²SCAN": {"on_each_member's_sign": {"agree": 4, "disagree": 0, "too_close_to_tell": 1}, "on_each_pair's_order": {"agree": 9, "disagree": 0, "too_close_to_tell": 1}, "mean_difference": 0.018, "mean_absolute_difference_as_percent_of_the_mean_size": 3.5, "mean_absolute_difference_in_changes_between_members_as_percent_of_their_mean_size": 3.3}, "RPBE against r²SCAN": {"on_each_member's_sign": {"agree": 4, "disagree": 0, "too_close_to_tell": 1}, "on_each_pair's_order": {"agree": 9, "disagree": 0, "too_close_to_tell": 1}, "mean_difference": 0.136, "mean_absolute_difference_as_percent_of_the_mean_size": 27.0, "mean_absolute_difference_in_changes_between_members_as_percent_of_their_mean_size": 26.4}}}, {"quantity": "change in the ideal work of separation, in eV for each guest, when the boundary is parted into two free faces, with the guest in its lowest form on or just under either face", "methods_and_checks": ["r²SCAN relaxations, from a learned potential's search, with the other methods as single points on those structures, scaled to their own lattices. They're at 0 K, with one guest in a small periodic cell. In our tests on 14 cases in metals, twice the area moved the lowest segregation energy by 0.04 eV on average (6% of the mean size, and at most 0.20 eV), and the change in the work of separation by 0.05 eV on average (5% of the mean size, and at most 0.39 eV). Harder searches on other potentials found a form over 0.05 eV lower, in the bulk or at the boundary, in none of 40 random cases, and on the faces in 1 of 40. This sort passed its lab check, of the sign of a guest's effect on cohesion in metals. Most of those measurements are loose, and the size of the change is unchecked."], "members": [{"member": "Σ3 (111)[1-10] symmetric tilt boundary", "r²SCAN": -0.04, "PBEsol": -0.04, "RPBE": -0.02}, {"member": "Σ11 (113)[1-10] symmetric tilt boundary", "r²SCAN": 0.01, "PBEsol": 0.03, "RPBE": -0.04}, {"member": "Σ3 (112)[1-10] symmetric tilt boundary", "r²SCAN": 0.24, "PBEsol": 0.2, "RPBE": 0.13}, {"member": "Σ5 (310)[001] symmetric tilt boundary", "r²SCAN": 0.84, "PBEsol": 0.83, "RPBE": 0.57}, {"member": "Σ5 (210)[001] symmetric tilt boundary", "r²SCAN": 0.2, "PBEsol": 0.2, "RPBE": 0.05}], "agreement": {"margin": 0.05, "all methods": {"on_each_member's_sign": {"agree": 2, "disagree": 0, "too_close_to_tell": 3}, "on_each_pair's_order": {"agree": 8, "disagree": 0, "too_close_to_tell": 2}}, "PBEsol against r²SCAN": {"on_each_member's_sign": {"agree": 3, "disagree": 0, "too_close_to_tell": 2}, "on_each_pair's_order": {"agree": 8, "disagree": 0, "too_close_to_tell": 2}, "mean_difference": -0.006, "mean_absolute_difference_as_percent_of_the_mean_size": 5.3, "mean_absolute_difference_in_changes_between_members_as_percent_of_their_mean_size": 6.5}, "RPBE against r²SCAN": {"on_each_member's_sign": {"agree": 2, "disagree": 0, "too_close_to_tell": 3}, "on_each_pair's_order": {"agree": 8, "disagree": 0, "too_close_to_tell": 2}, "mean_difference": -0.112, "mean_absolute_difference_as_percent_of_the_mean_size": 45.1, "mean_absolute_difference_in_changes_between_members_as_percent_of_their_mean_size": 34.2}}}]}